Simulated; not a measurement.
{"material": "Pnnm CaBr₂(010) on P-3m1 BaMg₂As₂(10-11)", "family": "junctions of semiconductors and insulators", "design": {"substrate": "BaMg2As2", "film": "CaBr2", "fit": 1}, "method": "One abrupt interface between two stoichiometric slabs in vacuum, at 0 K, with the film strained to the substrate. Indices are on the axes of each space group's standard setting. Each crystal was relaxed beforehand in r²SCAN+rVV10 in VASP. The learned potential PET-MAD ranked its faces and endings, and with D3 chose the arrangement, and but for magnetic metals and some other magnets set the film's thinning and inner displacements and each slab's far face, which DFT holds as they are. r²SCAN+rVV10 in our DFT code (PAW, 480 eV, dipole correction) relaxed up to 6 Å on each side of the interface, and the same atoms of each slab alone, for up to three pairs of endings. The values are those of the pair with the highest work of separation less the cost of its two cuts, which is the potential's less what the bare slabs gain in DFT. Band edges are those of the unstrained bulk crystals in HSE06, plus any spin–orbit shift from r²SCAN in VASP, lined up by the atoms' potentials in each slab's middle, and followed to the interface along any field there.", "check_against_measurements": {"summary": "The valence offsets were compared with published measurements on 103 pairs, whatever face was measured, and the conduction offsets on 40, many of them derived from measured gaps. They were 0.91 and 0.93 eV off (root mean square). Half of the valence offsets were within 0.38 eV, but 19 missed by over 1 eV, and the worst by 3.9 eV. Sorted afterwards, those with a face that is said to be made neutral by a partly filled plane, or with a warning of a field, did no better than predicting no change, and those with a gap of over 6 eV were about 1.2 eV off. The work and the dipole are unchecked. About a fifth of the library was added after this comparison: most of its magnets, ordered alloys and semimetals, every crystal of over 24 atoms, and those with Pr, Nd or a noble gas.", "properties": {"valence offset": {"bar": "missed, with a mean error in a change of 0.92 eV, against a bar of 0.35 and 1.76 for predicting no change", "least_change_taken_as_resolved": "0.95 eV"}, "conduction offset": {"bar": "missed, with a mean error in a change of 0.70 eV, against a bar of 0.35 and 1.42 for predicting no change", "least_change_taken_as_resolved": "0.95 eV"}}}, "warnings": ["Nothing tests how far the two crystals would react in time, or whether this interface could be grown. Other faces, endings or oxygen contents can give very different values."], "caution": "Some of these results are doubtful; see the notes after them.", "substrate": {"formula": "BaMg2As2", "space_group": "P-3m1", "lattice_lengths_A": [4.468, 4.468, 7.729], "face": "(10-11)", "cells_in_the_ending": 1, "outer_planes_before_relaxing": "Mg, BaAs at 0.9 Å, As at 1.2 Å, Mg at 2.0 Å", "on_the_relaxed_bare_face": "each element's outermost atom lies at a depth of 0.0 Å for Mg, 0.4 Å for As and 0.5 Å for Ba", "hse06_gap_eV": 1.57, "r2scan_rvv10_gap_without_spin_orbit_coupling_eV": 1.4, "spin_orbit_coupling_included": true, "bare_ionisation_energy_eV": 3.92, "bare_electron_affinity_eV": 2.34}, "film": {"formula": "CaBr2", "space_group": "Pnnm", "lattice_lengths_A": [6.596, 6.896, 4.333], "face": "(010)", "cells_in_the_ending": 1, "outer_planes_before_relaxing": "Br, Ca at 1.2 Å, Br at 2.4 Å", "on_the_relaxed_bare_face": "each element's outermost atom lies at a depth of 0.0 Å for Br and 1.4 Å for Ca", "note": "The lattice lengths are the unstrained crystal's, and the bare levels the strained film's.", "hse06_gap_eV": 5.89, "r2scan_rvv10_gap_without_spin_orbit_coupling_eV": 5.06, "spin_orbit_coupling_included": true, "bare_ionisation_energy_eV": 8.11, "bare_electron_affinity_eV": 2.22}, "fit": "4 cells of CaBr₂(010) on 3 of BaMg₂As₂(10-11), with [10-2] along [1-10-1], in 115.9 Å² and 177 atoms; the film is strained by +1.6% and −0.3% in the plane and −0.8% along its normal", "values": {"valence_offset_eV": -2.64, "conduction_offset_eV": 1.67, "work_of_separation_J_per_m2": 0.38, "shortest_distance_across_A": 2.59, "interface_dipole_eV": 1.55, "alignment": "straddling (type I), with the lower conduction edge in BaMg₂As₂ and the higher valence edge in BaMg₂As₂"}, "standard_errors": {}, "definitions": {"valence_offset_eV": "The film's valence edge less the substrate's.", "conduction_offset_eV": "The film's conduction edge less the substrate's.", "work_of_separation_J_per_m2": "The energy to part the interface into two relaxed slabs, with the film still strained.", "shortest_distance_across_A": "The shortest distance between an atom of the substrate and one of the film.", "interface_dipole_eV": "How far joining raises the film's levels against the substrate's, from where a common vacuum level puts them."}, "search": ["the learned potential PET-MAD, with D3's dispersion, relaxed 32 placings, and has a work of separation of 0.44 J/m² for this one", "BaMg₂As₂ ends, before relaxing and in one cell of its face, in Mg, BaAs at 0.9 Å, As at 1.2 Å, Mg at 2.0 Å", "CaBr₂ ends, before relaxing and in one cell of its face, in Br, Ca at 1.2 Å, Br at 2.4 Å"], "other_endings": [], "bonding": "shortest distance across 2.59 Å (Br–Mg, the film's atom first); contacts within 1.17 times their covalent radii and 0.7 Å of both atoms' shortest: Br–Mg 2.6 per nm² at 2.59–2.86 Å, Ca–As 2.6 per nm² at 3.01–3.40 Å, Br–Ba 2.6 per nm² at 3.13–3.44 Å", "structure": {"cell_A": [[-6.702, -8.643, 0.0], [6.702, -8.643, 0.0], [0.0, 0.0, 57.6]], "symbols": "Mg As Ba As Mg Mg As Ba As Mg Mg As Ba As Mg Mg As Ba As Mg Mg As Ba As Mg Mg As Ba As Mg Mg As Ba As Mg Mg As Ba As Mg Mg As Ba As Mg Mg As Ba As Mg Mg As Ba As Mg Mg As Ba As Mg Mg As Ba As Mg Mg As Ba As Mg Mg As Ba As Mg Mg As Ba As Mg Mg As Ba As Mg Mg As Ba As Mg Mg As Ba As Mg Mg As Ba As Mg Mg As Ba As Mg Br Ca Br Br Ca Br Br Ca Br Br Ca Br Br Ca Br Br Ca Br Br Ca Br Br Ca Br Br Ca Br Br Ca Br Br Ca Br Br Ca Br Br Ca Br Br Ca Br Br Ca Br Br Ca Br Br Ca Br Br Ca Br Br Ca Br Br Ca Br Br Ca Br Br Ca Br Br Ca Br Br Ca Br", "substrate_atoms": 105, "positions_from_the_learned_potential_A": [[-2.24, -5.52, 7.21], [-0.0, -4.24, 7.6], [4.47, -10.37, 7.73], [-2.24, -7.96, 8.07], [-0.0, -6.72, 8.93], [-0.0, -3.8, 10.27], [4.47, -11.14, 11.04], [-0.0, -0.03, 11.3], [-0.0, -6.19, 11.54], [-2.23, -4.9, 12.29], [4.47, -10.69, 13.75], [0.0, -0.76, 14.54], [0.0, -6.93, 14.75], [-2.23, -4.46, 14.95], [0.0, -3.17, 15.75], [-0.0, -0.32, 17.21], [0.0, -7.67, 18.0], [-2.23, -5.2, 18.21], [-0.0, -2.73, 18.41], [4.47, -10.08, 19.21], [-0.0, -7.23, 20.67], [-2.23, -5.94, 21.46], [0.0, -3.46, 21.67], [4.47, -9.64, 21.87], [-2.23, -8.35, 22.67], [-2.23, -5.49, 24.13], [-0.02, -4.24, 24.93], [4.48, -10.38, 25.17], [-2.23, -7.89, 25.3], [-0.0, -6.61, 26.18], [0.01, -3.72, 27.58], [4.53, -11.11, 28.49], [-2.3, -8.66, 28.46], [-0.02, -6.2, 28.98], [-2.33, -4.97, 29.21], [2.23, -5.52, 7.21], [-2.23, -12.88, 7.6], [-4.47, -10.37, 7.73], [2.23, -7.96, 8.07], [4.47, -6.72, 8.93], [-2.23, -12.44, 10.27], [-4.47, -11.14, 11.04], [-2.24, -8.67, 11.3], [4.47, -6.19, 11.54], [2.23, -4.9, 12.29], [-4.47, -10.69, 13.75], [-2.23, -9.4, 14.54], [4.47, -6.93, 14.75], [2.23, -4.46, 14.95], [-2.23, -11.81, 15.75], [-2.23, -8.96, 17.21], [4.47, -7.67, 18.0], [2.23, -5.2, 18.21], [-2.23, -11.37, 18.41], [-4.47, -10.08, 19.21], [4.47, -7.23, 20.67], [2.23, -5.94, 21.46], [-2.23, -12.11, 21.67], [-4.47, -9.64, 21.87], [2.23, -8.35, 22.67], [2.23, -5.49, 24.13], [-2.22, -12.87, 24.92], [-4.47, -10.41, 25.1], [2.23, -7.9, 25.37], [4.5, -6.65, 26.15], [-2.21, -12.39, 27.57], [-4.46, -11.16, 28.26], [2.22, -8.68, 28.64], [4.53, -6.22, 28.82], [2.26, -4.86, 29.39], [-0.0, -14.16, 7.21], [2.23, -12.88, 7.6], [-0.0, -10.37, 7.73], [-0.0, -16.6, 8.07], [-4.47, -6.72, 8.93], [2.23, -12.44, 10.27], [-0.0, -11.14, 11.04], [2.23, -8.67, 11.3], [-4.47, -6.19, 11.54], [0.0, -13.54, 12.29], [-0.0, -10.69, 13.75], [2.23, -9.4, 14.54], [-4.47, -6.93, 14.75], [-0.0, -13.1, 14.95], [2.23, -11.81, 15.75], [2.23, -8.96, 17.21], [-4.47, -7.67, 18.0], [0.0, -13.84, 18.21], [2.23, -11.37, 18.41], [0.0, -10.08, 19.21], [-4.47, -7.23, 20.67], [0.0, -14.58, 21.46], [2.23, -12.11, 21.67], [-0.0, -9.64, 21.87], [0.0, -16.99, 22.67], [-0.0, -14.14, 24.13], [2.23, -12.8, 24.89], [-0.01, -10.37, 25.15], [-0.0, -16.58, 25.31], [-4.5, -6.61, 26.02], [2.19, -12.35, 27.56], [-0.08, -11.1, 28.59], [-6.56, -8.69, 28.7], [-4.51, -6.19, 28.56], [0.1, -13.57, 29.46], [0.91, -2.36, 50.39], [-4.58, -8.84, 49.07], [-2.82, -11.0, 48.12], [-6.27, -8.84, 46.78], [-1.19, -11.0, 45.75], [-2.7, -8.84, 44.57], [0.65, -2.36, 43.53], [-4.54, -8.84, 42.34], [-3.03, -11.0, 41.15], [-6.38, -8.84, 40.11], [-1.19, -11.0, 38.92], [-2.7, -8.84, 37.73], [0.65, -2.36, 36.69], [-4.49, -8.86, 35.56], [-2.86, -10.98, 34.55], [0.02, -0.11, 32.06], [-1.43, -10.99, 31.89], [-2.99, -8.68, 31.49], [0.91, -15.32, 50.39], [2.12, -13.16, 49.07], [-2.82, -6.68, 48.12], [0.43, -13.16, 46.78], [-1.19, -6.68, 45.75], [-2.7, -4.52, 44.57], [0.65, -15.32, 43.53], [2.16, -13.16, 42.34], [-3.03, -6.68, 41.15], [0.32, -13.16, 40.11], [-1.19, -6.68, 38.92], [-2.7, -4.52, 37.73], [0.65, -15.32, 36.69], [2.22, -13.16, 35.58], [-2.92, -6.7, 34.61], [0.1, -13.4, 32.24], [-1.08, -6.65, 32.26], [-3.13, -4.77, 31.65], [0.91, -11.0, 50.39], [2.12, -8.84, 49.07], [3.88, -11.0, 48.12], [0.43, -8.84, 46.78], [-1.19, -2.36, 45.75], [4.0, -8.84, 44.57], [0.65, -11.0, 43.53], [2.16, -8.84, 42.34], [3.67, -11.0, 41.15], [0.32, -8.84, 40.11], [-1.19, -2.36, 38.92], [4.0, -8.84, 37.73], [0.65, -11.0, 36.69], [2.16, -8.84, 35.51], [3.74, -11.0, 34.49], [0.07, -9.0, 33.45], [-1.75, -2.35, 31.76], [2.96, -8.93, 31.64], [0.91, -6.68, 50.39], [2.12, -4.52, 49.07], [3.88, -6.68, 48.12], [0.43, -4.52, 46.78], [-1.19, -15.32, 45.75], [-2.7, -13.16, 44.57], [0.65, -6.68, 43.53], [2.16, -4.52, 42.34], [3.67, -6.68, 41.15], [0.32, -4.52, 40.11], [-1.19, -15.32, 38.92], [-2.7, -13.16, 37.73], [0.65, -6.68, 36.69], [2.15, -4.5, 35.46], [3.84, -6.68, 34.57], [0.04, -4.28, 33.37], [4.66, -6.67, 31.81], [3.09, -4.27, 31.76]], "relaxed_positions_A": [[-2.24, -5.52, 7.21], [-0.0, -4.24, 7.6], [4.47, -10.37, 7.73], [-2.24, -7.96, 8.07], [-0.0, -6.72, 8.93], [-0.0, -3.8, 10.27], [4.47, -11.14, 11.04], [-0.0, -0.03, 11.3], [-0.0, -6.19, 11.54], [-2.23, -4.9, 12.29], [4.47, -10.69, 13.75], [0.0, -0.76, 14.54], [0.0, -6.93, 14.75], [-2.23, -4.46, 14.95], [0.0, -3.17, 15.75], [0.0, -0.32, 17.21], [0.0, -7.67, 18.0], [-2.23, -5.2, 18.21], [0.0, -2.73, 18.41], [4.47, -10.08, 19.21], [0.0, -7.23, 20.67], [-2.23, -5.94, 21.46], [0.0, -3.46, 21.67], [4.47, -9.64, 21.87], [-2.23, -8.35, 22.67], [-2.23, -5.49, 24.13], [-0.01, -4.23, 24.94], [4.48, -10.37, 25.16], [-2.23, -7.9, 25.31], [-0.0, -6.61, 26.18], [0.02, -3.71, 27.59], [4.52, -11.09, 28.5], [-2.31, -8.65, 28.46], [-0.02, -6.2, 29.01], [-2.33, -4.96, 29.21], [2.23, -5.52, 7.21], [-2.23, -12.88, 7.6], [-4.47, -10.37, 7.73], [2.23, -7.96, 8.07], [4.47, -6.72, 8.93], [-2.23, -12.44, 10.27], [-4.47, -11.14, 11.04], [-2.24, -8.67, 11.3], [4.47, -6.19, 11.54], [2.23, -4.9, 12.29], [-4.47, -10.69, 13.75], [-2.23, -9.4, 14.54], [4.47, -6.93, 14.75], [2.23, -4.46, 14.95], [-2.23, -11.81, 15.75], [-2.23, -8.96, 17.21], [4.47, -7.67, 18.0], [2.23, -5.2, 18.21], [-2.23, -11.37, 18.41], [-4.47, -10.08, 19.21], [4.47, -7.23, 20.67], [2.23, -5.94, 21.46], [-2.23, -12.11, 21.67], [-4.47, -9.64, 21.87], [2.23, -8.35, 22.67], [2.23, -5.49, 24.13], [-2.21, -12.87, 24.93], [-4.48, -10.4, 25.1], [2.23, -7.91, 25.39], [4.5, -6.64, 26.15], [-2.21, -12.39, 27.57], [-4.45, -11.14, 28.28], [2.22, -8.66, 28.64], [4.53, -6.22, 28.84], [2.27, -4.85, 29.4], [-0.0, -14.16, 7.21], [2.23, -12.88, 7.6], [-0.0, -10.37, 7.73], [-0.0, -16.6, 8.07], [-4.47, -6.72, 8.93], [2.23, -12.44, 10.27], [-0.0, -11.14, 11.04], [2.23, -8.67, 11.3], [-4.47, -6.19, 11.54], [0.0, -13.54, 12.29], [0.0, -10.69, 13.75], [2.23, -9.4, 14.54], [-4.47, -6.93, 14.75], [0.0, -13.1, 14.95], [2.23, -11.81, 15.75], [2.23, -8.96, 17.21], [-4.47, -7.67, 18.0], [0.0, -13.84, 18.21], [2.23, -11.37, 18.41], [0.0, -10.08, 19.21], [-4.47, -7.23, 20.67], [0.0, -14.58, 21.46], [2.23, -12.11, 21.67], [0.0, -9.64, 21.87], [0.0, -16.99, 22.67], [0.0, -14.14, 24.13], [2.23, -12.79, 24.9], [-0.01, -10.37, 25.14], [-0.0, -16.58, 25.33], [-4.5, -6.61, 26.03], [2.18, -12.35, 27.56], [-0.07, -11.09, 28.61], [-6.57, -8.68, 28.68], [-4.51, -6.19, 28.59], [0.1, -13.57, 29.44], [0.91, -2.36, 50.39], [-4.58, -8.84, 49.08], [-2.82, -11.0, 48.13], [-6.27, -8.84, 46.78], [-1.19, -11.0, 45.76], [-2.7, -8.84, 44.57], [0.65, -2.36, 43.53], [-4.54, -8.84, 42.34], [-3.03, -11.0, 41.15], [-6.38, -8.84, 40.11], [-1.19, -11.0, 38.92], [-2.7, -8.84, 37.73], [0.65, -2.36, 36.69], [-4.49, -8.86, 35.53], [-2.85, -10.98, 34.58], [0.02, -0.11, 32.12], [-1.41, -10.99, 31.86], [-3.0, -8.68, 31.51], [0.91, -15.32, 50.39], [2.12, -13.16, 49.08], [-2.82, -6.68, 48.13], [0.43, -13.16, 46.78], [-1.19, -6.68, 45.76], [-2.7, -4.52, 44.57], [0.65, -15.32, 43.53], [2.16, -13.16, 42.34], [-3.03, -6.68, 41.15], [0.32, -13.16, 40.11], [-1.19, -6.68, 38.92], [-2.7, -4.52, 37.73], [0.65, -15.32, 36.69], [2.21, -13.16, 35.53], [-2.92, -6.7, 34.62], [0.11, -13.39, 32.3], [-1.07, -6.65, 32.21], [-3.13, -4.77, 31.67], [0.91, -11.0, 50.39], [2.12, -8.84, 49.08], [3.88, -11.0, 48.13], [0.43, -8.84, 46.78], [-1.19, -2.36, 45.76], [4.0, -8.84, 44.57], [0.65, -11.0, 43.53], [2.16, -8.84, 42.34], [3.67, -11.0, 41.15], [0.32, -8.84, 40.11], [-1.19, -2.36, 38.92], [4.0, -8.84, 37.73], [0.65, -11.0, 36.69], [2.15, -8.84, 35.48], [3.75, -11.0, 34.51], [0.06, -8.98, 33.47], [-1.75, -2.34, 31.74], [2.98, -8.92, 31.66], [0.91, -6.68, 50.39], [2.12, -4.52, 49.08], [3.88, -6.68, 48.13], [0.43, -4.52, 46.78], [-1.19, -15.32, 45.76], [-2.7, -13.16, 44.57], [0.65, -6.68, 43.53], [2.16, -4.52, 42.34], [3.67, -6.68, 41.15], [0.32, -4.52, 40.11], [-1.19, -15.32, 38.92], [-2.7, -13.16, 37.73], [0.65, -6.68, 36.69], [2.15, -4.5, 35.42], [3.85, -6.68, 34.59], [0.03, -4.3, 33.4], [4.67, -6.67, 31.81], [3.09, -4.27, 31.78]], "largest_force_eV_per_A": 0.073}, "notes_on_the_results": {"warnings": ["The joined cell has rearranged, moving an atom of Br in CaBr₂ by 1.3 Å, and another search could end elsewhere."]}, "run_times": ["structure search with the learned potential PET-MAD and D3 (177 atoms): 188 s on 16 vCPUs (AMD EPYC).", "r²SCAN+rVV10 potentials and edges of a bulk crystal in our DFT code, 2 runs (5 to 6 atoms): 4 s each on 16 vCPUs (AMD EPYC).", "HSE06 band edges of a bulk crystal in our DFT code, 2 runs (5 to 6 atoms): 6 to 7 s each on 16 vCPUs (AMD EPYC).", "r²SCAN+rVV10 relaxation of a slab in our DFT code, 3 runs (72 to 177 atoms): 49 to 301 s each on 16 vCPUs (Intel Xeon).", "r²SCAN+rVV10 single point of a slab in our DFT code, 3 runs (72 to 177 atoms): 63 to 200 s each on 16 vCPUs (Intel Xeon)."]}